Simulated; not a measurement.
{"series": "Ag in silicides, between the sites", "what_changes": "the host", "about": "These values are gathered from the members' own records, and the series may have further members that aren't given here. A pair of members is compared in the methods that have both. The methods disagree on it if two put it in opposite orders, each by more than any stated margin, and it's otherwise too close to tell if one is within that margin. Signs are counted likewise. A percentage is null where the mean size is within the margin. Agreement between methods doesn't show that they're right.", "quantities": [{"quantity": "the solution energy from the guest's element, in eV", "methods_and_checks": [{"for": ["C49 TiSi₂", "TiSi", "TiSi₂", "Ti₅Si₃", "CoSi₂", "NiSi", "NiSi₂", "Ni₂Si", "Ni₃Si", "NbSi₂", "MoSi₂", "Mo₃Si", "CsCl-type RuSi", "RhSi", "Pd₂Si", "TaSi₂", "WSi₂", "IrSi"], "about": "Calculated in the DFT code at 0 K, at r²SCAN's structures, which began from a learned potential's search. The other methods are single points. These solution energies haven't been checked against measurements."}, {"for": ["VSi₂", "CoSi"], "about": "The other methods are single points. These solution energies haven't been checked against measurements."}], "members": [{"member": "C49 TiSi₂", "r²SCAN": 4.73, "PBEsol": 4.59, "RPBE": 4.48, "optB86b-vdW": 4.53}, {"member": "TiSi", "note": "In its lowest form the guest has taken a host atom's site, and pushed that atom out.", "r²SCAN": 5.32, "PBEsol": 4.99, "RPBE": 4.92, "optB86b-vdW": 5.01}, {"member": "TiSi₂", "r²SCAN": 4.23, "PBEsol": 4.27, "RPBE": 4.17, "optB86b-vdW": 4.09}, {"member": "Ti₅Si₃", "note": "In its lowest form the guest has taken a host atom's site, and pushed that atom out.", "r²SCAN": 2.58, "PBEsol": 2.26, "RPBE": 2.36, "optB86b-vdW": 2.22}, {"member": "VSi₂"}, {"member": "CoSi"}, {"member": "CoSi₂", "note": "In its lowest form the guest has taken a host atom's site, and pushed that atom out.", "r²SCAN": 2.28, "PBEsol": 1.99, "RPBE": 2.26, "optB86b-vdW": 2.27}, {"member": "NiSi", "note": "In its lowest form the guest has taken a host atom's site, and pushed that atom out.", "r²SCAN": 2.83, "PBEsol": 2.67, "RPBE": 2.61, "optB86b-vdW": 2.63}, {"member": "NiSi₂", "note": "In its lowest form the guest has taken a host atom's site, and pushed that atom out.", "r²SCAN": 4.66, "PBEsol": 3.99, "RPBE": 3.92, "optB86b-vdW": 4.0}, {"member": "Ni₂Si", "note": "In its lowest form the guest has taken a host atom's site, and pushed that atom out. Its own record lists a doubt.", "r²SCAN": 4.8, "PBEsol": 4.77, "RPBE": 4.27, "optB86b-vdW": 4.44}, {"member": "Ni₃Si", "note": "In its lowest form the guest has taken a host atom's site, and pushed that atom out.", "r²SCAN": 5.29, "PBEsol": 5.03, "RPBE": 4.58, "optB86b-vdW": 4.68}, {"member": "NbSi₂", "r²SCAN": 4.96, "PBEsol": 4.84, "RPBE": 4.89, "optB86b-vdW": 4.74}, {"member": "MoSi₂", "note": "Its own record lists a doubt.", "r²SCAN": 6.69, "PBEsol": 6.39, "RPBE": 6.39, "optB86b-vdW": 6.2}, {"member": "Mo₃Si", "note": "In its lowest form the guest has taken a host atom's site, and pushed that atom out.", "r²SCAN": 8.26, "PBEsol": 7.94, "RPBE": 7.65, "optB86b-vdW": 7.69}, {"member": "CsCl-type RuSi", "note": "In its lowest form the guest has taken a host atom's site, and pushed that atom out.", "r²SCAN": 8.27, "PBEsol": 8.19, "RPBE": 7.62, "optB86b-vdW": 7.62}, {"member": "RhSi", "note": "In its lowest form the guest has taken a host atom's site, and pushed that atom out.", "r²SCAN": 4.08, "PBEsol": 4.09, "RPBE": 3.8, "optB86b-vdW": 3.82}, {"member": "Pd₂Si", "r²SCAN": 0.88, "PBEsol": 1.05, "RPBE": 0.84, "optB86b-vdW": 0.98}, {"member": "TaSi₂", "r²SCAN": 5.64, "PBEsol": 5.4, "RPBE": 5.43, "optB86b-vdW": 5.3}, {"member": "WSi₂", "note": "Its own record lists a doubt.", "r²SCAN": 7.3, "PBEsol": 6.9, "RPBE": 6.92, "optB86b-vdW": 6.73}, {"member": "IrSi", "note": "In its lowest form the guest has taken a host atom's site, and pushed that atom out.", "r²SCAN": 2.97, "PBEsol": 2.93, "RPBE": 2.72, "optB86b-vdW": 2.68}]}, {"quantity": "the migration barrier as an interstitial, along the easiest direction, in eV", "methods_and_checks": [{"for": ["C49 TiSi₂", "TiSi", "TiSi₂", "Ti₅Si₃", "CoSi₂", "NiSi", "NiSi₂", "Ni₂Si", "Ni₃Si", "NbSi₂", "MoSi₂", "Mo₃Si", "CsCl-type RuSi", "RhSi", "Pd₂Si", "TaSi₂", "WSi₂", "IrSi"], "about": "Calculated in the DFT code at 0 K, at r²SCAN's structures, which began from a learned potential's search. The other methods are single points. Interstitials' barriers in compounds haven't been checked against measurements."}, {"for": ["VSi₂", "CoSi"], "about": "The other methods are single points. Interstitials' barriers in compounds haven't been checked against measurements."}], "members": [{"member": "C49 TiSi₂", "r²SCAN": 1.59, "PBEsol": 1.64, "RPBE": 1.47, "optB86b-vdW": 1.55}, {"member": "TiSi", "note": "In its lowest form the guest has taken a host atom's site, and pushed that atom out.", "r²SCAN": 1.66, "PBEsol": 1.74, "RPBE": 1.67, "optB86b-vdW": 1.63}, {"member": "TiSi₂", "r²SCAN": 0.57, "PBEsol": 0.51, "RPBE": 0.45, "optB86b-vdW": 0.5}, {"member": "Ti₅Si₃", "note": "In its lowest form the guest has taken a host atom's site, and pushed that atom out.", "r²SCAN": 0.17, "PBEsol": 0.29, "RPBE": 0.38, "optB86b-vdW": 0.31}, {"member": "VSi₂"}, {"member": "CoSi"}, {"member": "CoSi₂", "note": "In its lowest form the guest has taken a host atom's site, and pushed that atom out. Its own record lists a doubt.", "r²SCAN": 2.86, "PBEsol": 2.8, "RPBE": 2.55, "optB86b-vdW": 2.65}, {"member": "NiSi", "note": "In its lowest form the guest has taken a host atom's site, and pushed that atom out.", "r²SCAN": 2.24, "PBEsol": 2.26, "RPBE": 2.05, "optB86b-vdW": 2.18}, {"member": "NiSi₂", "note": "In its lowest form the guest has taken a host atom's site, and pushed that atom out.", "r²SCAN": 1.03, "PBEsol": 0.94, "RPBE": 0.89, "optB86b-vdW": 0.89}, {"member": "Ni₂Si", "note": "In its lowest form the guest has taken a host atom's site, and pushed that atom out. Its own record lists a doubt.", "r²SCAN": 1.5, "PBEsol": 1.39, "RPBE": 1.3, "optB86b-vdW": 1.29}, {"member": "Ni₃Si", "note": "In its lowest form the guest has taken a host atom's site, and pushed that atom out.", "r²SCAN": 1.72, "PBEsol": 1.7, "RPBE": 1.46, "optB86b-vdW": 1.57}, {"member": "NbSi₂", "r²SCAN": 0.73, "PBEsol": 0.76, "RPBE": 0.62, "optB86b-vdW": 0.73}, {"member": "MoSi₂", "note": "Its own record lists a doubt.", "r²SCAN": 2.53, "PBEsol": 2.63, "RPBE": 2.38, "optB86b-vdW": 2.47}, {"member": "Mo₃Si", "note": "In its lowest form the guest has taken a host atom's site, and pushed that atom out.", "r²SCAN": 1.13, "PBEsol": 1.12, "RPBE": 1.16, "optB86b-vdW": 1.13}, {"member": "CsCl-type RuSi", "note": "In its lowest form the guest has taken a host atom's site, and pushed that atom out. Its own record lists a doubt.", "r²SCAN": 1.68, "PBEsol": 1.43, "RPBE": 1.54, "optB86b-vdW": 1.49}, {"member": "RhSi", "note": "In its lowest form the guest has taken a host atom's site, and pushed that atom out.", "r²SCAN": 0.89, "PBEsol": 0.74, "RPBE": 0.9, "optB86b-vdW": 0.82}, {"member": "Pd₂Si", "note": "Its own record lists a doubt.", "r²SCAN": 3.32, "PBEsol": 3.57, "RPBE": 3.02, "optB86b-vdW": 3.39}, {"member": "TaSi₂", "r²SCAN": 0.83, "PBEsol": 0.83, "RPBE": 0.7, "optB86b-vdW": 0.79}, {"member": "WSi₂", "note": "Its own record lists a doubt.", "r²SCAN": 2.73, "PBEsol": 2.8, "RPBE": 2.57, "optB86b-vdW": 2.65}, {"member": "IrSi", "note": "In its lowest form the guest has taken a host atom's site, and pushed that atom out.", "r²SCAN": 1.54, "PBEsol": 1.34, "RPBE": 1.52, "optB86b-vdW": 1.41}]}]}